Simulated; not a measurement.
{"formula": "Fr5IBr4", "space_group": "Immm", "property": "Bader charges", "method": {"name": "r²SCAN+rVV10, with Bader's analysis of the density", "program": "our DFT code", "known_error": "In our tests on over 100 crystals, our DFT code's and VASP's mean charges of an element differed by 0.01 e in the median, and by about 0.3 e at most, in perchlorates, where our DFT code's match a calculation with all the electrons."}, "notes": ["A Bader charge is not an oxidation state: in a salt it's usually smaller, and in an alloy it also counts how the atoms share the space.", "Our own script averages the atoms' charges, and gives any maximum of the density on a bond between two like atoms of a non-metal or metalloid to those atoms.", "The values leave out spin–orbit coupling.", "The remaining notes are on the crystal's structure and ground state.", "Nearly all the compounds of Fr from which the hull is built are copies of like elements' compounds, so a missing competing phase is likelier than usual.", "The gap of a halide in r²SCAN+rVV10 is typically 25 to 35% too narrow, by our tests.", "With spin–orbit coupling a gap in r²SCAN+rVV10 is usually too narrow, so it needn't be nearer the real one than the gap without."], "structure": {"cell": {"a": 5.274, "b": 7.478, "c": 26.343}, "sites": [["Fr", "2a", 0, 0, 0], ["Fr", "4i", 0, 0, 0.1977], ["Fr", "4i", 0, 0, 0.3921], ["I", "2d", 0.5, 0, 0.5], ["Br", "4j", 0.5, 0, 0.0999], ["Br", "4j", 0.5, 0, 0.2953]], "relaxed_in": "r²SCAN+rVV10", "starting_structure": "a guess, made by putting other elements into another crystal's structure, with its cell estimated from like compounds, by learned potentials and a fit to DFT's volumes"}, "values": {"mean_charges_e": {"Fr": 0.84, "I": -0.81, "Br": -0.85}, "mean_basin_volumes_Å3": {"Fr": 46.7, "I": 61.0, "Br": 49.2}}, "ground_state": {"method": "r²SCAN+rVV10", "program": "our DFT code", "energy_above_hull_meV_per_atom": 60, "magnetic_order": "none"}, "notes_on_the_results": {"notes": ["The basins leave out 5% of the cell, where the density is under 0.001 electrons per bohr³."]}, "run_times": {"this_property": ["Our DFT code, r²SCAN+rVV10 single point with Bader charges (10 atoms, 80 k-points): 78 s on 4 vCPUs (Intel Xeon)."]}}